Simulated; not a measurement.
{"formula": "Sr5Si3F", "space_group": "I4/mcm", "property": "orbital make-up of the electronic states", "method": {"name": "r²SCAN, with Löwdin's projections of the states", "program": "our DFT code", "known_error": "In our tests on 61 crystals, our DFT code and VASP agreed within 0.05 eV on a centre and 1 point on a share nine times in ten, but another choice of orbitals often changes a share by 10 to 60% of itself, and typically moves a centre by 0.1 eV, or by 0.3 for an early metal's d and 0.7 for a metal's p."}, "notes": ["Our DFT code projects the states on free atoms' orbitals, made orthogonal by Löwdin's method, and our own script averages over energy, so counts and shares are approximate.", "A shell's centre is the mean energy of the middle 80% of its filled states, over all its element's atoms, and its marks are the means around their 10% and 90% points. Its count includes its share of the bonds, so a formally empty shell has one too.", "What a shell has below the lowest energy that is counted, as in the 2s bands of N, O and F, is left out, so its count can be short.", "Energies are from the Fermi level, and states are counted down to −12 eV. A shell may have gaps between its marks, so its centre is a mean and needn't be a level. Weight in a distant band can pull a mark far out, and the centre too.", "Densities of states are of both spins, and are converged to about 5%, except beside narrow peaks and in dips. Those at the Fermi level are averaged over about 0.1 eV, so beside a steep edge they take in its tail.", "The rest of the states lies in shells that aren't named, such as most elements' outer s, or in no orbital, as between the atoms. Most metals' empty p shells aren't projected on, so their neighbours' counts and shares take in part of that weight.", "The empty d shell of Sr is projected on for the shares, and not for the counts.", "The d shell of Sr is wide enough to take in part of the neighbours' states, so its weight at the Fermi level can be too high."], "caution": "The crystal's structure or ground state is in some doubt; see the notes after the results.", "structure": {"cell": {"a": 8.091, "c": 15.662}, "sites": [["Sr", "4c", 0, 0, 0], ["Sr", "16l", 0.1678, 0.6678, 0.1502], ["Si", "4a", 0, 0, 0.25], ["Si", "8h", 0.3949, 0.8949, 0], ["F", "4b", 0, 0.5, 0.25]], "relaxed_in": "r²SCAN", "starting_structure": "a guess, made by putting other elements into another crystal's structure, and relaxing or resizing it with learned potentials"}, "values": {"filled_shells": {"Si 3p": {"electrons_per_atom": 4.0, "centre_eV": -1.2, "lower_mark_eV": -2.9, "upper_mark_eV": -0.2}, "F 2p": {"electrons_per_atom": 5.8, "centre_eV": -6.97, "lower_mark_eV": -7.0, "upper_mark_eV": -6.9}}, "states_at_the_fermi_level_per_eV_per_atom": 0.43, "mean_states_per_eV_per_atom_in_ranges_from_the_fermi_level": {"−1.5 to 0 eV": 0.72, "−0.3 to 0 eV": 0.74, "0 to 0.3 eV": 0.25, "0 to 1.5 eV": 0.16}, "shares_at_the_fermi_level_percent": {"Si 3p": 58, "Sr 4d": 37, "the rest": 5}, "states_at_the_fermi_level_per_eV_per_atom_of_its_element": {"Sr 4d": 0.29, "Si 3p": 0.75, "F 2p": 0.009}}, "ground_state": {"method": "r²SCAN", "program": "our DFT code", "energy_above_hull_meV_per_atom": 7, "magnetic_order": "ferromagnetic", "kind_of_order_is_decided_in_this_method": false}, "notes_on_the_results": {"notes": ["Within 1.5 eV of the Fermi level the density of states, per eV and atom and averaged over about 0.1 eV, is highest (1.08) at −0.65 eV. It stays above half of that from −1.13 to −0.03 eV. Unaveraged, it is under 0.002, as in a gap or a very light band, from about +0.63 to +1.13 eV.", "The remaining notes are on the crystal's structure and ground state.", "The magnetic order is undecided, since a rougher run with opposed spins, which are slight within the atomic spheres, ended near or below parallel spins and wasn't followed up. DFT often gives a metal weak moments that the real one lacks, so this one's may not be real."]}, "run_times": {"this_property": ["Our DFT code, r²SCAN single point with density of states, 2 runs (18 atoms, 5×5×5 k-mesh, 9×9×9 k-mesh for the density of states, spin-polarised): 81 to 85 s each on 16 vCPUs (AMD EPYC).", "Of these, the runs added for the analysis of the shells (methods run: r²SCAN) used 22 vCPU-minutes.", "Of these, the runs added for the analysis of the Fermi level (methods run: r²SCAN) used 23 vCPU-minutes.", "A calculation may also rest on runs that weren't added for it."]}}